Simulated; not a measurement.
{"series": "Adsorption of the hydrogen halides on Ge(110), with one H on each top Ge atom", "what_changes": "the halogen", "about": "These values are gathered from the members' own records, and the series may have further members that aren't given here. A pair of members is compared in the methods that have both. The methods disagree on it if two put it in opposite orders, each by more than any stated margin, and it's otherwise too close to tell if one is within that margin. Signs are counted likewise. A percentage is null where the mean size is within the margin. Agreement between methods doesn't show that they're right.", "quantities": [{"quantity": "adsorption energy, in eV", "methods_and_checks": ["Plane-wave PAW DFT, with one adsorbate in a periodic slab's cell. A learned potential proposed the poses, r²SCAN+rVV10 relaxed the best, and the other functionals took its lowest structure, which they relaxed again on metals and left as it was elsewhere, so another form may be lower in them. Each value is for the lowest structure found in which the adsorbate stays whole, counted from the clean slab and the free adsorbate, and is negative for binding. A member that reacted in every start, or in effect in its lowest structure, is missing. Reactions weren't searched for and no barrier was calculated, so a member with no remark on a lower product may be only metastable too. Members can also differ in their cell, as each one's coverage shows, and unlike surfaces in their slab's thickness and in how fully they're ended."], "members": [{"member": "HF", "note": "0.7 per nm²; no bond to the surface; its class is unchecked against measurements", "r²SCAN+rVV10": -0.16, "rev-vdW-DF2": -0.14, "RPBE-D3": -0.14, "HSE06-D3": -0.14, "ωB97M-V": -0.13}, {"member": "HCl", "note": "0.7 per nm²; no bond to the surface; its class is unchecked against measurements", "r²SCAN+rVV10": -0.15, "rev-vdW-DF2": -0.15, "RPBE-D3": -0.16, "HSE06-D3": -0.18, "ωB97M-V": -0.14}, {"member": "HBr", "note": "0.7 per nm²; no bond to the surface; its class is unchecked against measurements", "r²SCAN+rVV10": -0.16, "rev-vdW-DF2": -0.16, "RPBE-D3": -0.18, "HSE06-D3": -0.22, "ωB97M-V": -0.14}], "agreement": {"margin": 0.05, "all methods": {"on_each_member's_sign": {"agree": 3, "disagree": 0}, "on_each_pair's_order": {"agree": 0, "disagree": 0, "too_close_to_tell": 3}}, "rev-vdW-DF2 against r²SCAN+rVV10": {"on_each_member's_sign": {"agree": 3, "disagree": 0}, "on_each_pair's_order": {"agree": 0, "disagree": 0, "too_close_to_tell": 3}, "mean_difference": 0.00667, "mean_absolute_difference_as_percent_of_the_mean_size": 4.3, "mean_absolute_difference_in_changes_between_members_as_percent_of_their_mean_size": null}, "RPBE-D3 against r²SCAN+rVV10": {"on_each_member's_sign": {"agree": 3, "disagree": 0}, "on_each_pair's_order": {"agree": 0, "disagree": 0, "too_close_to_tell": 3}, "mean_difference": -0.00333, "mean_absolute_difference_as_percent_of_the_mean_size": 10.6, "mean_absolute_difference_in_changes_between_members_as_percent_of_their_mean_size": null}, "HSE06-D3 against r²SCAN+rVV10": {"on_each_member's_sign": {"agree": 3, "disagree": 0}, "on_each_pair's_order": {"agree": 0, "disagree": 0, "too_close_to_tell": 3}, "mean_difference": -0.0233, "mean_absolute_difference_as_percent_of_the_mean_size": 23.4, "mean_absolute_difference_in_changes_between_members_as_percent_of_their_mean_size": null}, "ωB97M-V against r²SCAN+rVV10": {"on_each_member's_sign": {"agree": 3, "disagree": 0}, "on_each_pair's_order": {"agree": 0, "disagree": 0, "too_close_to_tell": 3}, "mean_difference": 0.02, "mean_absolute_difference_as_percent_of_the_mean_size": 12.8, "mean_absolute_difference_in_changes_between_members_as_percent_of_their_mean_size": null}}}]}